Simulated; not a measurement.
{"series": "Adsorption of the hydrogen halides on a free monolayer of WS₂, beyond DFT", "what_changes": "the halogen", "about": "These values are gathered from the members' own records, and the series may have further members that aren't given here. A pair of members is compared in the methods that have both. The methods disagree on it if two put it in opposite orders, each by more than any stated margin, and it's otherwise too close to tell if one is within that margin. Signs are counted likewise. A percentage is null where the mean size is within the margin. Agreement between methods doesn't show that they're right.", "quantities": [{"quantity": "adsorption energy, in eV", "methods_and_checks": ["Plane-wave PAW DFT, with one adsorbate in a periodic slab's cell. A learned potential proposed the poses, r²SCAN+rVV10 relaxed the best, and the other functionals took its lowest structure, which they relaxed again on metals and left as it was elsewhere, so another form may be lower in them. Each value is for the lowest structure found in which the adsorbate stays whole, counted from the clean slab and the free adsorbate, and is negative for binding. A member that reacted in every start, or in effect in its lowest structure, is missing. Reactions weren't searched for and no barrier was calculated, so a member with no remark on a lower product may be only metastable too. Members can also differ in their cell, as each one's coverage shows, and unlike surfaces in their slab's thickness and in how fully they're ended. The methods beyond DFT are single points on r²SCAN+rVV10's structures. The RPA takes the whole slab and PBEsol's orbitals, and rSE adds renormalised single excitations. A CCSD(T)-corrected value is RPA+rSE's on the slab, or failing that r²SCAN+rVV10's, plus CCSD(T)'s difference from it on a capped cluster."], "members": [{"member": "HF", "note": "0.7 per nm²; hydrogen-bonded; in r²SCAN+rVV10 its class is unchecked against measurements; in RPA+rSE its class is unchecked against measurements; a value beyond DFT has a doubt", "RPA+rSE": -0.12, "RPA": -0.07, "r²SCAN+rVV10": -0.15, "rev-vdW-DF2": -0.14, "RPBE-D3": -0.15, "HSE06-D3": -0.16, "ωB97M-V": -0.13}, {"member": "HCl", "note": "0.7 per nm²; hydrogen-bonded; in r²SCAN+rVV10 its class is unchecked against measurements; in RPA+rSE its class is unchecked against measurements", "RPA+rSE": -0.14, "RPA": -0.1, "r²SCAN+rVV10": -0.16, "rev-vdW-DF2": -0.16, "RPBE-D3": -0.19, "HSE06-D3": -0.24, "ωB97M-V": -0.16}], "agreement": {"margin": 0.05, "all methods": {"on_each_member's_sign": {"agree": 2, "disagree": 0}, "on_each_pair's_order": {"agree": 0, "disagree": 0, "too_close_to_tell": 1}}, "RPA against RPA+rSE": {"on_each_member's_sign": {"agree": 2, "disagree": 0}, "on_each_pair's_order": {"agree": 0, "disagree": 0, "too_close_to_tell": 1}, "mean_difference": 0.045, "mean_absolute_difference_as_percent_of_the_mean_size": 34.6, "mean_absolute_difference_in_changes_between_members_as_percent_of_their_mean_size": null}, "r²SCAN+rVV10 against RPA+rSE": {"on_each_member's_sign": {"agree": 2, "disagree": 0}, "on_each_pair's_order": {"agree": 0, "disagree": 0, "too_close_to_tell": 1}, "mean_difference": -0.025, "mean_absolute_difference_as_percent_of_the_mean_size": 19.2, "mean_absolute_difference_in_changes_between_members_as_percent_of_their_mean_size": null}, "rev-vdW-DF2 against RPA+rSE": {"on_each_member's_sign": {"agree": 2, "disagree": 0}, "on_each_pair's_order": {"agree": 0, "disagree": 0, "too_close_to_tell": 1}, "mean_difference": -0.02, "mean_absolute_difference_as_percent_of_the_mean_size": 15.4, "mean_absolute_difference_in_changes_between_members_as_percent_of_their_mean_size": null}, "RPBE-D3 against RPA+rSE": {"on_each_member's_sign": {"agree": 2, "disagree": 0}, "on_each_pair's_order": {"agree": 0, "disagree": 0, "too_close_to_tell": 1}, "mean_difference": -0.04, "mean_absolute_difference_as_percent_of_the_mean_size": 30.8, "mean_absolute_difference_in_changes_between_members_as_percent_of_their_mean_size": null}, "HSE06-D3 against RPA+rSE": {"on_each_member's_sign": {"agree": 2, "disagree": 0}, "on_each_pair's_order": {"agree": 0, "disagree": 0, "too_close_to_tell": 1}, "mean_difference": -0.07, "mean_absolute_difference_as_percent_of_the_mean_size": 53.8, "mean_absolute_difference_in_changes_between_members_as_percent_of_their_mean_size": null}, "ωB97M-V against RPA+rSE": {"on_each_member's_sign": {"agree": 2, "disagree": 0}, "on_each_pair's_order": {"agree": 0, "disagree": 0, "too_close_to_tell": 1}, "mean_difference": -0.015, "mean_absolute_difference_as_percent_of_the_mean_size": 11.5, "mean_absolute_difference_in_changes_between_members_as_percent_of_their_mean_size": null}}}]}